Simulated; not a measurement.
{"property": "local vibrational modes of a defect", "host": "α-Al₂O₃", "formula": "Al2O3", "defect": "an interstitial O", "symbol": "O_i", "charge": "0", "space_group_of_the_host": "R-3c", "series": ["Local modes of an interstitial atom in α-Al₂O₃", "Local modes of O_i in α-Al₂O₃, by charge", "Local modes of O_i(0) across hosts"], "method": "Every value is calculated by DFT, and not measured, in the plane-wave PAW program VASP 6.6.1, and is in the meta-GGA r²SCAN unless it's under another method's name. The cell has 80 sites, on the lattice of r²SCAN in our DFT code, with one mean-value k-point, a cutoff of 500 eV and the PAW files Al and O_GW_new. Each run began with a rough one in PBEsol. The form and spin that it starts from were the lowest at this charge in HSE06, in a search of many sites, shapes and spins in our DFT code, on an earlier build, in which this charge is stable for some Fermi levels. That leaves out states whose carrier spreads into the host's bands. Such a search misses a lower form in about 4% of cases. r²SCAN relaxed that start, and moved the light atom (O#1) by ±0.02 Å along three axes. The other force constants began as the perfect supercell's in r²SCAN, with guessed springs for new bonds. Those that a local mode needs were then calculated, by further moves along it, until at least 95% of it lay along calculated moves. That analysis is by our own code. To compare methods, the screened hybrid HSE06 and the GGAs PBEsol and RPBE were each set to relax the defect in that cell, and to move it there along the highest of those modes, up to three (only the highest of a degenerate set), allowing for a small change in their shape. All keep that one lattice. Each method's own would change its values. There is no dispersion term, spin–orbit coupling, temperature or zero-point expansion of the lattice.", "lab_check": "For modes of heavier atoms, r²SCAN passed a check against 45 measured lines in semiconductors, with none in an oxide. It found no mode for one. Its harmonic values of the rest were 2.0% off on average and 9% at worst, and its changes between defects in one host were 8% off, with the right sign in 269 of the 270 that were over 3%. HSE06 was about 2% off, and PBEsol and RPBE 3 to 4% too low. Over both H and heavier atoms, 45 isotope shifts were 4.6% off. Most of the measured lines were read in abstracts, reviews and tables, and no mode in a gap of the host's bands was among them.", "known_error": "In 95 defects in oxides, nitrides and other crystals with wide gaps, a cell of about twice this size changed local modes by 0.5% on average and 2.6% at most, but for one that relaxed otherwise. A 2×2×2 k-mesh changed those of about 120 defects by 0.2% on average and 3% at most. Harder PAW files at 950 eV changed 115 defects' modes by 0.5% on average and 7% at most. Moving every atom changed three defects' by at most 0.2%. A mode near a band's edge can count as local in one cell and not in another, and one can be missed if it's weakly localised, above all in a gap, or if it lies mostly on a displaced neighbour. Under 1,000 cm⁻¹ HSE06's values, which come from its forces, are now and then rough. ", "definitions": "A local mode here lies outside the perfect crystal's phonon bands (over 1% above their top, or in a gap and 2.5% clear of them), and has at least 30% of its kinetic energy on the light atoms and their neighbours. The defect's other atoms may have modes of their own, which are given apart, and only where they were calculated and lie over 2% above the bands. The point group is that of the atoms within about 3 Å of the defect, to 0.05 Å. Modes that it makes degenerate are given as one, at their mean, since the cell's shape and its k-points can split them, and can lower the point group too. Wavenumbers are harmonic unless they're called anharmonic, and are for each element's commonest isotope. Whether a mode shows in infrared absorption or Raman scattering isn't calculated. A light atom's force constants and own wavenumbers are with every other atom held, along its three principal axes, and aren't lines of a spectrum. Its quartiles are those of the wavenumbers among which its kinetic energy along that axis is shared once all atoms move. Inside the host's bands these are rough, since they rest mostly on the perfect crystal's force constants, and are no sharp lines. A small v is a vacancy.", "structure_in_r²SCAN": {"shape": "One O lies 0.74 Å from a 4-fold site of O, with 1 O at 1.46 Å and 3 Al at 1.85 to 2.23 Å.", "point_group": "C2", "atoms_Å": {"O#1": "0.000 0.000 0.000", "O#2": "0.000 1.094 0.969", "Al#3": "-0.848 -0.938 1.354", "Al#4": "1.611 0.499 -0.908", "Al#5": "-0.848 2.031 -0.385"}, "largest_force_left_eV/Å": 0.009}, "electrons_in_r²SCAN": {"net_spin_μB": 0, "least_gap_within_one_spin_at_the_k_point_eV": 5.79, "energies_of_other_net_spins_above_it_unrelaxed_eV": {"2 μB": 4.76}}, "top_of_the_host's_phonon_bands_in_r²SCAN": "877 cm⁻¹, from the force constants of a perfect cell of 190 sites. Those lack the long-range field of the longest longitudinal optical waves, which may lie higher, or in a gap. Without that field a gap among the optical bands can also close, and a mode in it then isn't listed.", "local_modes": [{"r²SCAN_wavenumber_cm⁻¹": 1018, "degeneracy": 1, "lies": "16% above the host's phonon bands", "motion": "It mainly stretches O#2–O#1.", "shares_of_its_kinetic_energy": {"O#2": 0.48, "O#1": 0.48}, "moves_for_a_longest_of_1": {"O#1": "0.06 -0.75 -0.66", "O#2": "0.05 0.75 0.66", "Al#3": "-0.03 -0.05 0.02", "Al#5": "-0.03 0.05 -0.02"}, "changes_of_bonds_with_those_moves": {"O#1–O#2": 1.99, "O#1–Al#3": 0.18, "O#1–Al#4": -0.15, "O#1–Al#5": 0.65}, "direction_of_O#1's_move": "49° from the c axis", "isotopes_in_r²SCAN": [{"change": "¹⁸O in place of ¹⁶O at O#1", "wavenumber_cm⁻¹": 991, "shift_cm⁻¹": -27.3}, {"change": "¹⁸O in place of ¹⁶O at O#2", "wavenumber_cm⁻¹": 991, "shift_cm⁻¹": -27.4}], "by_method_cm⁻¹": {"r²SCAN": 1018, "HSE06": 1101, "PBEsol": 972, "RPBE": 968}, "methods'_range_as_%_of_their_mean": 13.1}], "light_atoms_in_r²SCAN": [{"atom": "O#1", "neighbours_Å": {"O#2": 1.462, "Al#3": 1.852, "Al#4": 1.915, "Al#5": 2.234}, "principal_axes": [{"axis": "-0.02 0.74 0.67", "force_constant_eV/Å²": 33.2, "own_wavenumber_cm⁻¹": 751, "quartiles_cm⁻¹": [230, 710, 1020]}, {"axis": "0.71 0.48 -0.51", "force_constant_eV/Å²": 16.5, "own_wavenumber_cm⁻¹": 530, "quartiles_cm⁻¹": [360, 520, 600]}, {"axis": "0.70 -0.47 0.54", "force_constant_eV/Å²": 10.8, "own_wavenumber_cm⁻¹": 429, "quartiles_cm⁻¹": [290, 350, 480]}]}], "bonds_by_method_Å": {"O#1–O#2": {"r²SCAN": 1.462, "HSE06": 1.431, "PBEsol": 1.469, "RPBE": 1.479}}, "host_crystal": {"primitive_cell_Å": ["-4.7596 0.0000 0.0000", "2.3798 -4.1219 0.0000", "-2.3798 1.3740 4.3321"], "supercell_matrices": {"80 sites": [[-2, -2, 0], [-2, 0, 0], [0, 0, -2]]}}, "run_times": ["r²SCAN relaxation, force constants and local modes, in VASP, in the small cell (81 atoms): 848 s on 16 vCPUs (Intel Xeon).", "HSE06 relaxation and displacements, in VASP, in the small cell (81 atoms): 1,290 s on 16 vCPUs (AMD EPYC).", "PBEsol relaxation and displacements, in VASP, in the small cell (81 atoms): 251 s on 16 vCPUs (AMD EPYC).", "RPBE relaxation and displacements, in VASP, in the small cell (81 atoms): 255 s on 16 vCPUs (AMD EPYC).", "r²SCAN single point at another spin, in VASP, in the small cell (81 atoms): 132 s on 16 vCPUs (Intel Xeon)."]}